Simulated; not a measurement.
{"formula": "ZnAu2SiTe4", "space_group": "I-42m", "property": "lattice thermal conductivity", "of": {"temperature_K": 300}, "method": {"name": "harmonic phonons by finite displacements in r²SCAN+rVV10", "program": "Our DFT code for the forces and phonopy 4.13 for the interpolation, with our own scripts for the force constants and sums", "known_error": "In our tests of r²SCAN, 11 of 136 crystals with a measured structure had an imaginary mode, and in 7 crystals whose lowest mode was at 20i to 73i cm⁻¹, VASP's lay within 9 cm⁻¹ of it."}, "notes": ["The electrons are smeared by 0.15 eV, which weakens any anomaly that comes from the Fermi surface.", "In a metal an imaginary mode can depend on the functional: in our test on a compound without moments, one of about 70i cm⁻¹ in r²SCAN was a real 75 in PBEsol.", "The k-points can move a metal's low modes far: in our tests a denser mesh raised one by half in one metal, and made a large imaginary one real in another.", "Wavevectors q are in the reciprocal axes of the conventional cell.", "The values leave out spin–orbit coupling."], "caution": "The crystal's structure or ground state is in some doubt; see the notes after the results.", "values": {"conductivity_W_per_m_K": null}, "structure": {"cell": {"a": 6.099, "c": 12.438}, "sites": [["Au", "4d", 0, 0.5, 0.25], ["Zn", "2a", 0, 0, 0], ["Si", "2b", 0, 0, 0.5], ["Te", "8i", 0.2416, 0.2416, 0.3803]], "relaxed_in": "r²SCAN+rVV10", "starting_structure": "a guess, made by putting other elements into a known structure and scaling its cell"}, "ground_state": {"method": "r²SCAN+rVV10", "program": "our DFT code", "energy_above_hull_meV_per_atom": 103, "magnetic_order": "none"}, "notes_on_the_results": {"notes": ["No conductivity was calculated, since the Boltzmann equation needs every phonon to be real.", "There are imaginary modes at 1 of the 4 wavevectors that were calculated. The lowest calculated mode is 11i cm⁻¹ at the zone-boundary point q = (0, 0, 1). It has 76% of its kinetic energy on Au and 24% on Te. Au moves furthest. So the crystal, as calculated, would probably distort at 0 K, unless zero-point motion prevents it. Heat can make such a structure stable, which harmonic phonons can't show.", "The remaining notes are on the crystal's structure and ground state.", "The ground state's bands, in r²SCAN+rVV10, touch or overlap only slightly, and that functional can close a real gap."]}, "run_times": {"this_property": ["Our DFT code, r²SCAN+rVV10 single point (8 atoms, 8×8×8 k-mesh): 34 s on 4 vCPUs (AMD EPYC).", "Our DFT code, r²SCAN+rVV10 single point, 59 runs: from 16 s (8 atoms, 1,024 k-points) to 2.1 min (16 atoms, 512 k-points) on 16 vCPUs (AMD EPYC), summing to 76 min.", "phonopy, phonon spectrum and thermal properties from given force constants (8 atoms): 2 s on 4 vCPUs (AMD EPYC).", "phonopy, phonon density of states from given force constants (8 atoms): 1 s on 4 vCPUs (AMD EPYC).", "Together these used 20 vCPU-hours."]}}